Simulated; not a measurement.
{"material": "Fm-3m CaF₂(111) on F-43m BAs(110)", "family": "junctions of semiconductors and insulators", "design": {"substrate": "BAs", "film": "CaF2", "fit": 1}, "method": "One abrupt interface between two stoichiometric slabs in vacuum, at 0 K, with the film strained to the substrate. Indices are on the axes of each space group's standard setting. Each crystal was relaxed beforehand in r²SCAN+rVV10 in VASP. The learned potential PET-MAD ranked its faces and endings, and with D3 chose the arrangement, and but for magnetic metals and some other magnets set the film's thinning and inner displacements and each slab's far face, which DFT holds as they are. r²SCAN+rVV10 in our DFT code (PAW, 480 eV, dipole correction) relaxed up to 6 Å on each side of the interface, and the same atoms of each slab alone, for up to three pairs of endings. The values are those of the pair with the highest work of separation less the cost of its two cuts, which is the potential's less what the bare slabs gain in DFT. Band edges are those of the unstrained bulk crystals in HSE06, plus any spin–orbit shift from r²SCAN in VASP, lined up by the atoms' potentials in each slab's middle, and followed to the interface along any field there.", "check_against_measurements": {"summary": "The valence offsets were compared with published measurements on 103 pairs, whatever face was measured, and the conduction offsets on 40, many of them derived from measured gaps. They were 0.91 and 0.93 eV off (root mean square). Half of the valence offsets were within 0.38 eV, but 19 missed by over 1 eV, and the worst by 3.9 eV. Sorted afterwards, those with a face that is said to be made neutral by a partly filled plane, or with a warning of a field, did no better than predicting no change, and those with a gap of over 6 eV were about 1.2 eV off. The work and the dipole are unchecked. About a fifth of the library was added after this comparison: most of its magnets, ordered alloys and semimetals, every crystal of over 24 atoms, and those with Pr, Nd or a noble gas.", "properties": {"valence offset": {"bar": "missed, with a mean error in a change of 0.92 eV, against a bar of 0.35 and 1.76 for predicting no change", "least_change_taken_as_resolved": "0.95 eV"}, "conduction offset": {"bar": "missed, with a mean error in a change of 0.70 eV, against a bar of 0.35 and 1.42 for predicting no change", "least_change_taken_as_resolved": "0.95 eV"}}}, "known_limit": "Our DFT code often warns that a k-mesh, which is shifted off Γ, lacks the crystal's symmetry. For 107 bulk crystals with that warning, the HSE06 gaps were within 0.1 eV of VASP's. Its effect on the slabs is untested.", "warnings": ["Nothing tests how far the two crystals would react in time, or whether this interface could be grown. Other faces, endings or oxygen contents can give very different values."], "caution": "Some of these results are doubtful; see the notes after them.", "substrate": {"formula": "BAs", "space_group": "F-43m", "lattice_lengths_A": [4.78, 4.78, 4.78], "face": "(110)", "cells_in_the_ending": 1, "outer_planes_before_relaxing": "BAs, BAs at 1.7 Å", "on_the_relaxed_bare_face": "each element's outermost atom lies at a depth of 0.0 Å for As and 0.5 Å for B", "hse06_gap_eV": 1.75, "r2scan_rvv10_gap_without_spin_orbit_coupling_eV": 1.34, "spin_orbit_coupling_included": true, "bare_ionisation_energy_eV": 5.45, "bare_electron_affinity_eV": 3.69}, "film": {"formula": "CaF2", "space_group": "Fm-3m", "lattice_lengths_A": [5.427, 5.427, 5.427], "face": "(111)", "cells_in_the_ending": 1, "outer_planes_before_relaxing": "F, Ca at 0.8 Å, F at 1.6 Å", "on_the_relaxed_bare_face": "each element's outermost atom lies at a depth of 0.0 Å for F and 0.8 Å for Ca", "note": "The lattice lengths are the unstrained crystal's, and the bare levels the strained film's.", "hse06_gap_eV": 9.49, "r2scan_rvv10_gap_without_spin_orbit_coupling_eV": 7.94, "spin_orbit_coupling_included": false, "bare_ionisation_energy_eV": 9.66, "bare_electron_affinity_eV": 0.17}, "fit": "5 cells of CaF₂(111) on 4 of BAs(110), with [1-21] along [1-10], in 64.6 Å² and 202 atoms; the film is strained by +1.7% and −0.3% in the plane and −0.6% along its normal", "values": {"valence_offset_eV": -5.67, "conduction_offset_eV": 2.07, "work_of_separation_J_per_m2": 0.66, "shortest_distance_across_A": 1.46, "interface_dipole_eV": -1.46, "alignment": "straddling (type I), with the lower conduction edge in BAs and the higher valence edge in BAs"}, "standard_errors": {}, "definitions": {"valence_offset_eV": "The film's valence edge less the substrate's.", "conduction_offset_eV": "The film's conduction edge less the substrate's.", "work_of_separation_J_per_m2": "The energy to part the interface into two relaxed slabs, with the film still strained.", "shortest_distance_across_A": "The shortest distance between an atom of the substrate and one of the film.", "interface_dipole_eV": "How far joining raises the film's levels against the substrate's, from where a common vacuum level puts them."}, "search": ["the learned potential PET-MAD, with D3's dispersion, relaxed 32 placings, and has a work of separation of 0.85 J/m² for this one", "BAs ends, before relaxing and in one cell of its face, in BAs, BAs at 1.7 Å", "CaF₂ ends, before relaxing and in one cell of its face, in F, Ca at 0.8 Å, F at 1.6 Å"], "other_endings": [], "bonding": "shortest distance across 1.46 Å (F–B, the film's atom first); contacts within 1.17 times their covalent radii and 0.7 Å of both atoms' shortest: F–B 3.1 per nm² at 1.46–1.50 Å, Ca–As 6.2 per nm² at 2.98–3.21 Å", "structure": {"cell_A": [[-6.761, 0.0, 0.0], [-3.38, -9.561, 0.0], [0.0, 0.0, 56.0]], "symbols": "B As B As B As B As B As B As B As B As B As B As B As B As B As B As B As B As B As B As B As B As B As B As B As B As B As B As B As B As B As B As B As B As B As B As B As B As B As B As B As B As B As B As B As B As B As B As B As B As B As B As B As B As B As B As B As B As F Ca F F Ca F F Ca F F Ca F F Ca F F Ca F F Ca F F Ca F F Ca F F Ca F F Ca F F Ca F F Ca F F Ca F F Ca F F Ca F F Ca F F Ca F F Ca F F Ca F F Ca F F Ca F F Ca F F Ca F F Ca F F Ca F F Ca F F Ca F F Ca F F Ca F", "substrate_atoms": 112, "positions_from_the_learned_potential_A": [[-5.07, -2.66, 7.85], [-6.76, -3.66, 7.33], [-6.76, -0.0, 9.15], [-5.07, -1.17, 9.17], [-5.07, -2.4, 10.87], [-6.76, -3.59, 10.85], [-6.76, -4.78, 12.55], [-5.07, -1.2, 12.55], [-5.07, -2.39, 14.24], [-6.76, -3.59, 14.24], [-6.76, -4.78, 15.93], [-5.07, -1.2, 15.93], [-5.07, -2.39, 17.62], [-6.76, -3.59, 17.62], [-6.76, -0.0, 19.31], [-5.07, -1.2, 19.31], [-5.07, -2.39, 21.0], [-6.76, -3.59, 21.0], [-6.76, -4.78, 22.69], [-5.07, -1.2, 22.69], [-5.07, -2.39, 24.38], [-6.76, -3.59, 24.38], [-6.76, -4.79, 26.05], [-5.07, -1.2, 26.06], [-5.06, -2.4, 27.76], [-6.76, -3.57, 27.75], [-6.76, -5.06, 29.1], [-5.05, -1.26, 29.47], [-1.69, -2.66, 7.85], [-3.38, -3.66, 7.33], [-3.38, -0.0, 9.15], [-1.69, -1.17, 9.17], [-1.69, -2.4, 10.87], [-3.38, -3.59, 10.85], [-3.38, -4.78, 12.55], [-1.69, -1.2, 12.55], [-1.69, -2.39, 14.24], [-3.38, -3.59, 14.24], [-3.38, -4.78, 15.93], [-1.69, -1.2, 15.93], [-1.69, -2.39, 17.62], [-3.38, -3.59, 17.62], [-3.38, -0.0, 19.31], [-1.69, -1.2, 19.31], [-1.69, -2.39, 21.0], [-3.38, -3.59, 21.0], [-3.38, -4.78, 22.69], [-1.69, -1.2, 22.69], [-1.69, -2.39, 24.38], [-3.38, -3.59, 24.38], [-3.38, -4.78, 26.06], [-1.69, -1.2, 26.06], [-1.7, -2.39, 27.76], [-3.38, -3.58, 27.75], [-3.39, -4.82, 29.37], [-1.7, -1.28, 29.52], [-5.07, -7.44, 7.85], [-6.76, -8.44, 7.33], [-6.76, -4.79, 9.15], [-5.07, -5.95, 9.17], [-5.07, -7.18, 10.87], [-6.76, -8.37, 10.85], [-3.38, 0.0, 12.55], [-5.07, -5.98, 12.55], [-5.07, -7.17, 14.24], [-6.76, -8.37, 14.24], [-3.38, 0.0, 15.93], [-5.07, -5.98, 15.93], [-5.07, -7.17, 17.62], [-6.76, -8.37, 17.62], [-6.76, -4.78, 19.31], [-5.07, -5.98, 19.31], [-5.07, -7.17, 21.0], [-6.76, -8.37, 21.0], [-3.38, 0.0, 22.69], [-5.07, -5.98, 22.69], [-5.07, -7.17, 24.38], [-6.76, -8.37, 24.38], [-3.38, -0.01, 26.05], [-5.07, -5.98, 26.06], [-5.09, -7.19, 27.74], [-6.76, -8.37, 27.71], [-3.37, -0.02, 29.34], [-5.06, -6.07, 29.49], [-8.45, -7.44, 7.85], [-3.38, -8.44, 7.33], [-3.38, -4.79, 9.15], [-8.45, -5.95, 9.17], [-8.45, -7.18, 10.87], [-3.38, -8.37, 10.85], [0.0, 0.0, 12.55], [-8.45, -5.98, 12.55], [-8.45, -7.17, 14.24], [-3.38, -8.37, 14.24], [0.0, 0.0, 15.93], [-8.45, -5.98, 15.93], [-8.45, -7.17, 17.62], [-3.38, -8.37, 17.62], [-3.38, -4.78, 19.31], [-8.45, -5.98, 19.31], [-8.45, -7.17, 21.0], [-3.38, -8.37, 21.0], [0.0, 0.0, 22.69], [-8.45, -5.98, 22.69], [-8.45, -7.17, 24.38], [-3.38, -8.37, 24.38], [-6.76, -0.01, 26.06], [-8.45, -5.98, 26.06], [-8.44, -7.17, 27.76], [-3.38, -8.34, 27.76], [-6.76, -0.28, 29.12], [-8.45, -6.04, 29.51], [-8.93, -6.8, 48.67], [-3.29, -8.71, 47.88], [-4.42, -6.8, 47.1], [-3.27, -8.72, 45.55], [-4.41, -6.8, 44.78], [-8.92, -6.8, 44.0], [-4.39, -6.8, 42.43], [-8.9, -6.8, 41.66], [-3.27, -8.72, 40.89], [-8.9, -6.8, 39.32], [-3.27, -8.72, 38.55], [-4.4, -6.8, 37.78], [-3.25, -8.73, 36.2], [-4.36, -6.79, 35.47], [-8.81, -6.94, 34.7], [-4.11, -6.68, 33.06], [-8.73, -7.08, 32.4], [-3.25, -8.77, 31.55], [-5.55, -8.71, 48.67], [-3.29, -1.07, 47.88], [-7.8, -8.71, 47.1], [-3.27, -1.07, 45.55], [-7.79, -8.72, 44.78], [-5.53, -8.72, 44.0], [-7.77, -8.72, 42.43], [-5.52, -8.72, 41.66], [-3.27, -1.07, 40.89], [-5.52, -8.72, 39.32], [-3.27, -1.07, 38.55], [-7.78, -8.72, 37.78], [-3.27, -1.07, 36.18], [-7.73, -8.74, 35.47], [-5.46, -8.64, 34.66], [-7.63, -9.06, 33.04], [-5.39, -8.47, 32.38], [-6.76, -8.76, 30.53], [-2.17, -2.98, 48.67], [-3.29, -4.89, 47.88], [-4.42, -2.98, 47.1], [-3.27, -4.89, 45.55], [-4.41, -2.98, 44.78], [-2.15, -2.98, 44.0], [-4.39, -2.98, 42.43], [-2.14, -2.98, 41.66], [-3.27, -4.89, 40.89], [-2.14, -2.98, 39.32], [-3.27, -4.89, 38.55], [-4.4, -2.98, 37.78], [-3.27, -4.88, 36.14], [-4.39, -2.97, 35.46], [-2.1, -2.92, 34.66], [-4.24, -2.83, 32.97], [-2.08, -2.92, 32.31], [-3.45, -4.07, 30.65], [-5.55, -1.06, 48.67], [-6.67, -2.98, 47.88], [-1.04, -1.06, 47.1], [-6.66, -2.98, 45.55], [-1.03, -1.07, 44.78], [-5.53, -1.07, 44.0], [-1.01, -1.07, 42.43], [-5.52, -1.07, 41.66], [-6.65, -2.98, 40.89], [-5.52, -1.07, 39.32], [-6.65, -2.98, 38.55], [-1.02, -1.07, 37.78], [-6.64, -3.01, 36.19], [-1.02, -1.06, 35.49], [-5.61, -1.12, 34.65], [-1.2, -0.98, 33.03], [-5.74, -1.15, 32.39], [-6.68, -3.19, 31.91], [-5.55, -4.89, 48.67], [-6.67, -6.8, 47.88], [-7.8, -4.89, 47.1], [-6.66, -6.8, 45.55], [-7.79, -4.89, 44.78], [-5.53, -4.89, 44.0], [-7.77, -4.89, 42.43], [-5.52, -4.89, 41.66], [-6.65, -6.8, 40.89], [-5.52, -4.89, 39.32], [-6.65, -6.8, 38.55], [-7.78, -4.89, 37.78], [-6.6, -6.76, 36.17], [-7.8, -4.9, 35.39], [-5.55, -4.81, 34.53], [-1.88, -4.94, 33.0], [-5.26, -4.84, 32.32], [-6.59, -6.59, 32.43]], "relaxed_positions_A": [[-5.07, -2.66, 7.85], [-6.76, -3.66, 7.33], [-6.76, -0.0, 9.15], [-5.07, -1.17, 9.17], [-5.07, -2.4, 10.87], [-6.76, -3.59, 10.85], [-6.76, -4.78, 12.55], [-5.07, -1.2, 12.55], [-5.07, -2.39, 14.24], [-6.76, -3.59, 14.24], [-6.76, -4.78, 15.93], [-5.07, -1.2, 15.93], [-5.07, -2.39, 17.62], [-6.76, -3.59, 17.62], [-6.76, 0.0, 19.31], [-5.07, -1.2, 19.31], [-5.07, -2.39, 21.0], [-6.76, -3.59, 21.0], [-6.76, -4.78, 22.69], [-5.07, -1.2, 22.69], [-5.07, -2.39, 24.38], [-6.76, -3.59, 24.38], [-6.76, -4.8, 26.05], [-5.07, -1.2, 26.07], [-5.07, -2.4, 27.75], [-6.76, -3.56, 27.75], [-6.76, -5.05, 29.09], [-5.06, -1.27, 29.51], [-1.69, -2.66, 7.85], [-3.38, -3.66, 7.33], [-3.38, -0.0, 9.15], [-1.69, -1.17, 9.17], [-1.69, -2.4, 10.87], [-3.38, -3.59, 10.85], [-3.38, -4.78, 12.55], [-1.69, -1.2, 12.55], [-1.69, -2.39, 14.24], [-3.38, -3.59, 14.24], [-3.38, -4.78, 15.93], [-1.69, -1.2, 15.93], [-1.69, -2.39, 17.62], [-3.38, -3.59, 17.62], [-3.38, 0.0, 19.31], [-1.69, -1.2, 19.31], [-1.69, -2.39, 21.0], [-3.38, -3.59, 21.0], [-3.38, -4.78, 22.69], [-1.69, -1.2, 22.69], [-1.69, -2.39, 24.38], [-3.38, -3.59, 24.38], [-3.38, -4.78, 26.07], [-1.69, -1.2, 26.07], [-1.7, -2.39, 27.76], [-3.38, -3.58, 27.75], [-3.4, -4.82, 29.38], [-1.7, -1.27, 29.56], [-5.07, -7.44, 7.85], [-6.76, -8.44, 7.33], [-6.76, -4.79, 9.15], [-5.07, -5.95, 9.17], [-5.07, -7.18, 10.87], [-6.76, -8.37, 10.85], [-3.38, 0.0, 12.55], [-5.07, -5.98, 12.55], [-5.07, -7.17, 14.24], [-6.76, -8.37, 14.24], [-3.38, 0.0, 15.93], [-5.07, -5.98, 15.93], [-5.07, -7.17, 17.62], [-6.76, -8.37, 17.62], [-6.76, -4.78, 19.31], [-5.07, -5.98, 19.31], [-5.07, -7.17, 21.0], [-6.76, -8.37, 21.0], [-3.38, 0.0, 22.69], [-5.07, -5.98, 22.69], [-5.07, -7.17, 24.38], [-6.76, -8.37, 24.38], [-3.38, -0.01, 26.05], [-5.07, -5.97, 26.07], [-5.09, -7.19, 27.74], [-6.76, -8.37, 27.73], [-3.39, -0.02, 29.37], [-5.07, -6.07, 29.52], [-8.45, -7.44, 7.85], [-3.38, -8.44, 7.33], [-3.38, -4.79, 9.15], [-8.45, -5.95, 9.17], [-8.45, -7.18, 10.87], [-3.38, -8.37, 10.85], [0.0, 0.0, 12.55], [-8.45, -5.98, 12.55], [-8.45, -7.17, 14.24], [-3.38, -8.37, 14.24], [0.0, 0.0, 15.93], [-8.45, -5.98, 15.93], [-8.45, -7.17, 17.62], [-3.38, -8.37, 17.62], [-3.38, -4.78, 19.31], [-8.45, -5.98, 19.31], [-8.45, -7.17, 21.0], [-3.38, -8.37, 21.0], [0.0, 0.0, 22.69], [-8.45, -5.98, 22.69], [-8.45, -7.17, 24.38], [-3.38, -8.37, 24.38], [-6.76, -0.01, 26.05], [-8.46, -5.98, 26.07], [-8.44, -7.18, 27.76], [-3.38, -8.34, 27.76], [-6.76, -0.27, 29.11], [-8.47, -6.03, 29.54], [-8.89, -6.82, 48.65], [-3.25, -8.73, 47.85], [-4.38, -6.82, 47.07], [-3.23, -8.74, 45.53], [-4.37, -6.82, 44.76], [-8.88, -6.82, 43.98], [-4.35, -6.82, 42.41], [-8.86, -6.82, 41.64], [-3.23, -8.74, 40.87], [-8.86, -6.82, 39.3], [-3.23, -8.74, 38.52], [-4.36, -6.82, 37.75], [-3.22, -8.75, 36.22], [-4.32, -6.8, 35.44], [-8.78, -6.95, 34.72], [-4.1, -6.77, 33.11], [-8.71, -7.1, 32.37], [-3.24, -8.8, 31.64], [-5.51, -8.73, 48.65], [-3.25, -1.09, 47.85], [-7.76, -8.73, 47.07], [-3.23, -1.09, 45.53], [-7.75, -8.74, 44.76], [-5.5, -8.74, 43.98], [-7.73, -8.74, 42.41], [-5.48, -8.74, 41.64], [-3.23, -1.09, 40.87], [-5.48, -8.74, 39.3], [-3.23, -1.09, 38.52], [-7.74, -8.74, 37.75], [-3.23, -1.09, 36.19], [-7.69, -8.77, 35.44], [-5.44, -8.67, 34.69], [-7.61, -9.07, 33.08], [-5.4, -8.48, 32.38], [-6.8, -8.76, 30.58], [-2.13, -3.0, 48.65], [-3.25, -4.91, 47.85], [-4.38, -3.0, 47.07], [-3.23, -4.91, 45.53], [-4.37, -3.0, 44.76], [-2.11, -3.0, 43.98], [-4.35, -3.0, 42.41], [-2.1, -3.0, 41.64], [-3.23, -4.91, 40.87], [-2.1, -3.0, 39.3], [-3.23, -4.91, 38.52], [-4.36, -3.0, 37.75], [-3.21, -4.91, 36.17], [-4.34, -2.98, 35.42], [-2.05, -2.95, 34.69], [-4.19, -2.8, 33.03], [-2.06, -2.94, 32.27], [-3.46, -4.05, 30.67], [-5.51, -1.08, 48.65], [-6.63, -3.0, 47.85], [-1.0, -1.08, 47.07], [-6.62, -3.0, 45.53], [-0.99, -1.09, 44.76], [-5.5, -1.09, 43.98], [-0.97, -1.09, 42.41], [-5.48, -1.09, 41.64], [-6.61, -3.0, 40.87], [-5.48, -1.09, 39.3], [-6.61, -3.0, 38.52], [-0.98, -1.09, 37.75], [-6.59, -3.03, 36.2], [-0.99, -1.08, 35.46], [-5.58, -1.12, 34.68], [-1.2, -1.0, 33.07], [-5.73, -1.18, 32.41], [-6.65, -3.27, 32.19], [-5.51, -4.91, 48.65], [-6.63, -6.82, 47.85], [-7.76, -4.91, 47.07], [-6.62, -6.82, 45.53], [-7.75, -4.91, 44.76], [-5.5, -4.91, 43.98], [-7.73, -4.91, 42.41], [-5.48, -4.91, 41.64], [-6.61, -6.82, 40.87], [-5.48, -4.91, 39.3], [-6.61, -6.82, 38.52], [-7.74, -4.91, 37.75], [-6.56, -6.78, 36.19], [-7.76, -4.93, 35.33], [-5.47, -4.84, 34.58], [-2.13, -4.96, 33.04], [-5.11, -4.87, 32.35], [-6.59, -6.54, 32.62]], "largest_force_eV_per_A": 0.06}, "notes_on_the_results": {"warnings": ["The joined cell has rearranged, moving an atom of F in CaF₂ by 2.1 Å, and another search could end elsewhere.", "The crystals have begun to react or mix, and the values include that. These atoms have lost at least half of their shortest bonds to their own crystal, and are bonded to the other: 1 F of CaF₂ (from Ca to B)."]}, "run_times": ["structure search with the learned potential PET-MAD and D3 (202 atoms): 436 s on 16 vCPUs (Intel Xeon).", "r²SCAN+rVV10 potentials and edges of a bulk crystal in our DFT code, 2 runs (2 to 3 atoms): 4 to 9 s each on 16 vCPUs (AMD EPYC, Intel Xeon).", "HSE06 band edges of a bulk crystal in our DFT code, 2 runs (2 to 3 atoms): 5 to 8 s each on 16 vCPUs (Intel Xeon).", "r²SCAN+rVV10 relaxation of a slab in our DFT code, 3 runs (90 to 202 atoms): 104 to 1,400 s each on 16 vCPUs (AMD EPYC).", "r²SCAN+rVV10 single point of a slab in our DFT code, 3 runs (90 to 202 atoms): 51 to 229 s each on 16 vCPUs (AMD EPYC)."]}